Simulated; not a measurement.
{"series": "The Σ99 (557)[1-10] symmetric tilt boundary in diamond crystals", "what_changes": "the crystal", "about": "These values are gathered from the members' own records, and the series may have further members that aren't given here. A pair of members is compared in the methods that have both. The methods disagree on it if two put it in opposite orders, each by more than any stated margin, and it's otherwise too close to tell if one is within that margin. Signs are counted likewise. A percentage is null where the mean size is within the margin. Agreement between methods doesn't show that they're right.", "quantities": [{"quantity": "the boundary's energy, in J/m²", "methods_and_checks": ["DFT at 0 K in the DFT code, on the lowest form that a search with potentials found, but for any that was set aside. r²SCAN relaxed it, and HSE06 and PBEsol are single points, scaled to their own bulk volumes. The parted faces keep the boundary's repeat, with no larger reconstruction, and may keep part of the boundary. A larger repeat or a further search may find a weaker cut. Our energies of semiconductors' boundaries have no lab check, as we found no usable measurement in Si or Ge."], "members": [{"member": "C", "note": "Few or none of the search's random starts led straight to this form, so a lower one may well exist.", "r²SCAN": 2.668, "HSE06": 2.704, "PBEsol": 2.552}, {"member": "Ge", "note": "Few or none of the search's random starts led straight to this form, so a lower one may well exist. The grains are distorted even in their middles (an atom's neighbours lie up to 0.15 Å from their places), so the two boundaries interact. ", "r²SCAN": 0.416, "HSE06": 0.386, "PBEsol": 0.352}, {"member": "Si", "note": "Few or none of the search's random starts led straight to this form, so a lower one may well exist. The grains are distorted even in their middles (an atom's neighbours lie up to 0.14 Å from their places), so the two boundaries interact. ", "r²SCAN": 0.493, "HSE06": 0.476, "PBEsol": 0.409}], "agreement": {"margin": 0.02, "all methods": {"on_each_member's_sign": {"agree": 3, "disagree": 0}, "on_each_pair's_order": {"agree": 3, "disagree": 0}}, "HSE06 against r²SCAN": {"on_each_member's_sign": {"agree": 3, "disagree": 0}, "on_each_pair's_order": {"agree": 3, "disagree": 0}, "mean_difference": -0.00367, "mean_absolute_difference_as_percent_of_the_mean_size": 2.3, "mean_absolute_difference_in_changes_between_members_as_percent_of_their_mean_size": 2.9}, "PBEsol against r²SCAN": {"on_each_member's_sign": {"agree": 3, "disagree": 0}, "on_each_pair's_order": {"agree": 3, "disagree": 0}, "mean_difference": -0.088, "mean_absolute_difference_as_percent_of_the_mean_size": 7.4, "mean_absolute_difference_in_changes_between_members_as_percent_of_their_mean_size": 2.3}}}, {"quantity": "the work of separation, in J/m²", "methods_and_checks": ["DFT at 0 K in the DFT code, on the lowest form that a search with potentials found, but for any that was set aside. r²SCAN relaxed it, and HSE06 and PBEsol are single points, scaled to their own bulk volumes. The parted faces keep the boundary's repeat, with no larger reconstruction, and may keep part of the boundary. A larger repeat or a further search may find a weaker cut. Our energies of semiconductors' boundaries have no lab check, as we found no usable measurement in Si or Ge."], "members": [{"member": "C", "note": "Few or none of the search's random starts led straight to this form, so a lower one may well exist.", "r²SCAN": 6.64, "HSE06": 7.31, "PBEsol": 7.43}, {"member": "Ge", "note": "Few or none of the search's random starts led straight to this form, so a lower one may well exist. The grains are distorted even in their middles (an atom's neighbours lie up to 0.15 Å from their places), so the two boundaries interact. ", "r²SCAN": 2.0, "HSE06": 1.98, "PBEsol": 1.82}, {"member": "Si", "note": "Few or none of the search's random starts led straight to this form, so a lower one may well exist. The grains are distorted even in their middles (an atom's neighbours lie up to 0.14 Å from their places), so the two boundaries interact. ", "r²SCAN": 2.68, "HSE06": 2.73, "PBEsol": 2.6}], "agreement": {"margin": 0.04, "all methods": {"on_each_member's_sign": {"agree": 3, "disagree": 0}, "on_each_pair's_order": {"agree": 3, "disagree": 0}}, "HSE06 against r²SCAN": {"on_each_member's_sign": {"agree": 3, "disagree": 0}, "on_each_pair's_order": {"agree": 3, "disagree": 0}, "mean_difference": 0.233, "mean_absolute_difference_as_percent_of_the_mean_size": 6.5, "mean_absolute_difference_in_changes_between_members_as_percent_of_their_mean_size": 14.9}, "PBEsol against r²SCAN": {"on_each_member's_sign": {"agree": 3, "disagree": 0}, "on_each_pair's_order": {"agree": 3, "disagree": 0}, "mean_difference": 0.177, "mean_absolute_difference_as_percent_of_the_mean_size": 9.3, "mean_absolute_difference_in_changes_between_members_as_percent_of_their_mean_size": 20.9}}}, {"quantity": "the excess volume, in Å³/Å²", "methods_and_checks": ["DFT at 0 K in the DFT code, on the lowest form that a search with potentials found, but for any that was set aside. r²SCAN relaxed it, and HSE06 and PBEsol are single points, scaled to their own bulk volumes. The parted faces keep the boundary's repeat, with no larger reconstruction, and may keep part of the boundary. A larger repeat or a further search may find a weaker cut. Our energies of semiconductors' boundaries have no lab check, as we found no usable measurement in Si or Ge."], "members": [{"member": "C", "note": "Few or none of the search's random starts led straight to this form, so a lower one may well exist.", "r²SCAN": 0.24}, {"member": "Ge", "note": "Few or none of the search's random starts led straight to this form, so a lower one may well exist. The grains are distorted even in their middles (an atom's neighbours lie up to 0.15 Å from their places), so the two boundaries interact. ", "r²SCAN": 0.26}, {"member": "Si", "note": "Few or none of the search's random starts led straight to this form, so a lower one may well exist. The grains are distorted even in their middles (an atom's neighbours lie up to 0.14 Å from their places), so the two boundaries interact. ", "r²SCAN": 0.24}]}]}